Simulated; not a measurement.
{"material": "amorphous Si₈₆Ta₁₄ oxynitride with 7% N", "family": "silicate, aluminate and oxynitride glasses", "design": {"Al": 0, "Mg": 0, "Sr": 0, "La": 0, "Y": 0, "Sc": 0, "Ta": 14, "Ti": 0, "nitrogen": 7}, "nominal_atomic_percent": {"Si": 28.67, "Ta": 4.67, "O": 62.0, "N": 4.67}, "method": "One small cell of this glass, which a learned potential quenched from the melt. r²SCAN in the DFT code relaxed the atoms without spin, in a cell whose volume the potential had set, and HSE06 was run on the result. A gap lies between a cell's highest filled and lowest empty levels at Γ, so tail and defect states count. The formation energy is from the elements' crystals and O₂ and N₂ molecules, with no correction. The quench is many orders of magnitude faster than any real melt's, and the glass has no hydrogen or pores, so a deposited film may be denser or lighter. This composition may crystallise, unmix or lose nitrogen when it is really melted.", "check_against_measurements": "None of these values has been checked against measurements.", "atoms_in_the_cell": {"N": 4, "O": 50, "Si": 23, "Ta": 4}, "shows_crystalline_order": false, "formation_energy_ev_per_atom": -2.744, "r2scan_gap_ev": 3.949, "hse06_gap_ev": 4.958, "relaxation": {"converged": true, "steps": 8, "energy_change_ev": -0.171, "largest_force_left_ev_per_angstrom": 0.029}, "structure_from_the_learned_potential": {"cubic_cell_side_angstrom": 10.723, "positions_angstrom": {"N": [[3.878, 3.99, 8.912], [10.188, 1.67, 8.491], [9.271, 6.057, 5.359], [1.566, 7.364, 0.674]], "O": [[2.711, 6.302, 4.71], [2.862, 8.634, 9.421], [10.098, 8.899, 1.031], [3.091, 3.821, 3.989], [6.834, 5.038, 5.507], [3.06, 10.487, 6.983], [9.525, 6.136, 0.053], [5.784, 0.294, 1.281], [1.332, 10.123, 2.052], [0.361, 5.184, 1.947], [3.35, 1.452, 4.988], [8.96, 3.154, 6.504], [1.941, 4.63, 0.024], [5.074, 9.558, 8.509], [9.029, 6.047, 8.194], [6.428, 2.758, 1.615], [1.504, 1.777, 3.173], [7.22, 7.299, 4.026], [2.276, 6.236, 8.842], [8.499, 4.434, 1.713], [5.589, 7.476, 5.758], [1.374, 8.15, 6.399], [5.052, 5.691, 3.76], [7.493, 9.087, 1.192], [3.742, 9.066, 4.69], [4.999, 6.947, 9.167], [0.984, 7.978, 3.225], [9.924, 0.28, 3.512], [4.473, 2.057, 10.653], [5.527, 10.453, 6.119], [8.526, 8.291, 9.679], [9.248, 6.822, 2.662], [4.705, 1.45, 8.085], [8.864, 0.122, 10.462], [7.344, 10.199, 4.302], [5.436, 8.984, 2.848], [6.743, 4.785, 7.931], [4.998, 8.72, 0.299], [8.347, 2.7, 10.468], [1.301, 1.686, 6.645], [1.424, 10.447, 4.775], [7.822, 1.319, 8.212], [1.2, 3.855, 8.266], [6.512, 4.699, 10.689], [9.157, 0.469, 5.993], [0.209, 7.736, 9.102], [2.287, 1.754, 9.142], [3.023, 5.632, 2.157], [9.367, 8.714, 4.664], [4.091, 1.902, 2.505]], "Si": [[6.16, 6.277, 4.778], [3.851, 2.27, 9.193], [8.894, 7.204, 4.212], [4.621, 10.68, 7.434], [8.927, 10.286, 4.632], [7.48, 3.63, 0.761], [9.039, 1.635, 7.123], [8.816, 1.445, 9.541], [9.56, 5.655, 1.61], [1.04, 2.225, 8.176], [9.501, 7.011, 9.393], [2.293, 4.67, 9.16], [5.18, 1.759, 1.344], [0.816, 0.303, 3.319], [3.012, 2.268, 3.627], [2.279, 0.632, 5.889], [0.814, 8.575, 1.712], [4.478, 8.479, 9.528], [1.701, 7.532, 9.656], [3.469, 5.344, 3.677], [5.934, 9.433, 1.399], [8.759, 9.299, 0.226], [1.715, 5.716, 1.224]], "Ta": [[2.101, 8.114, 4.825], [5.714, 9.128, 4.735], [5.513, 5.136, 9.162], [8.447, 5.011, 6.628]]}}, "structure_relaxed_by_dft": {"cubic_cell_side_angstrom": 10.723, "positions_angstrom": {"N": [[3.883, 3.994, 8.935], [10.2, 1.667, 8.457], [9.305, 5.981, 5.322], [1.542, 7.363, 0.665]], "O": [[2.778, 6.379, 4.751], [2.877, 8.609, 9.425], [10.097, 8.927, 1.037], [2.998, 3.86, 4.031], [6.799, 5.122, 5.652], [3.087, 10.517, 6.979], [9.538, 6.137, 0.024], [5.652, 0.255, 1.333], [1.368, 10.108, 2.06], [0.351, 5.177, 1.945], [3.35, 1.469, 4.957], [8.978, 3.142, 6.476], [1.964, 4.645, 0.054], [5.074, 9.604, 8.557], [8.986, 6.096, 8.174], [6.486, 2.678, 1.616], [1.495, 1.777, 3.155], [7.238, 7.242, 4.067], [2.274, 6.227, 8.846], [8.501, 4.414, 1.681], [5.507, 7.506, 5.705], [1.368, 8.18, 6.351], [5.065, 5.609, 3.794], [7.494, 9.156, 1.202], [3.743, 9.169, 4.701], [5.038, 6.96, 9.1], [0.931, 7.954, 3.224], [9.933, 0.225, 3.482], [4.51, 2.066, 10.643], [5.588, 10.448, 6.171], [8.52, 8.309, 9.694], [9.224, 6.805, 2.633], [4.74, 1.467, 8.088], [8.866, 0.14, 10.432], [7.343, 10.175, 4.297], [5.449, 8.888, 2.857], [6.742, 4.658, 8.017], [5.027, 8.657, 0.299], [8.32, 2.712, 10.392], [1.345, 1.712, 6.648], [1.424, 10.455, 4.776], [7.845, 1.295, 8.162], [1.192, 3.843, 8.316], [6.443, 4.661, 0.013], [9.183, 0.454, 5.961], [0.209, 7.748, 9.082], [2.315, 1.736, 9.147], [3.004, 5.678, 2.194], [9.37, 8.674, 4.669], [4.079, 2.033, 2.493]], "Si": [[6.134, 6.281, 4.799], [3.867, 2.269, 9.189], [8.902, 7.171, 4.197], [4.642, 10.697, 7.446], [8.923, 10.253, 4.611], [7.479, 3.598, 0.739], [9.058, 1.624, 7.08], [8.814, 1.446, 9.491], [9.561, 5.642, 1.575], [1.061, 2.209, 8.186], [9.491, 7.038, 9.379], [2.294, 4.663, 9.187], [5.173, 1.766, 1.353], [0.824, 0.299, 3.304], [2.979, 2.311, 3.623], [2.296, 0.652, 5.874], [0.805, 8.571, 1.721], [4.494, 8.461, 9.52], [1.696, 7.524, 9.65], [3.462, 5.369, 3.707], [5.918, 9.405, 1.419], [8.758, 9.328, 0.224], [1.705, 5.727, 1.245]], "Ta": [[2.103, 8.16, 4.794], [5.668, 9.157, 4.743], [5.511, 5.134, 9.181], [8.466, 5.014, 6.62]]}}, "run_times": ["a learned potential's quench at 7 K/ps in LAMMPS, 4 melts to a run, 4 runs (399 to 402 atoms): 3,811 to 4,824 s each on 4 vCPUs (AMD EPYC).", "a learned potential's quench of 6 small cells in LAMMPS (81 atoms): 184 s on 4 vCPUs (AMD EPYC).", "r²SCAN relaxation, 6 runs (78 to 81 atoms): 47 to 98 s each on 16 vCPUs (Intel Xeon).", "r²SCAN single point, 6 runs (78 to 81 atoms): 8 to 25 s each on 16 vCPUs (Intel Xeon).", "HSE06 single point, 6 runs (78 to 81 atoms): 17 to 51 s each on 16 vCPUs (Intel Xeon)."]}